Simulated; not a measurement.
{"formula": "LiZrPt", "space_group": "Cmcm", "property": "Bader charges", "method": {"name": "r²SCAN, with Bader's analysis of the density", "program": "our DFT code", "known_error": "In our tests on over 100 crystals, our DFT code's and VASP's mean charges of an element differed by 0.01 e in the median, and by about 0.3 e at most, in perchlorates, where our DFT code's match a calculation with all the electrons."}, "notes": ["A Bader charge is not an oxidation state: in a salt it's usually smaller, and in an alloy it also counts how the atoms share the space.", "Our own script averages the atoms' charges, and gives any maximum of the density on a bond between two like atoms of a non-metal or metalloid to those atoms.", "Electrons between the atoms, as in an electride, count as an atom's unless the density has a maximum there.", "The values leave out spin–orbit coupling."], "structure": {"cell": {"a": 4.399, "b": 9.194, "c": 5.137}, "sites": [["Li", "4a", 0, 0, 0], ["Zr", "4c", 0, 0.2901, 0.25], ["Pt", "4c", 0, 0.604, 0.25]], "relaxed_in": "r²SCAN", "starting_structure": "a guess, made by putting other elements into another crystal's structure, and relaxing or resizing it with learned potentials"}, "values": {"mean_charges_e": {"Li": 0.84, "Zr": 1.61, "Pt": -2.44}, "mean_basin_volumes_Å3": {"Li": 3.3, "Zr": 15.6, "Pt": 33.0}}, "ground_state": {"method": "r²SCAN", "program": "our DFT code", "energy_above_hull_meV_per_atom": 0, "magnetic_order": "none"}, "run_times": {"this_property": ["Our DFT code, r²SCAN single point with Bader charges (6 atoms, 864 k-points): 20 s on 4 vCPUs (Intel Xeon)."]}}